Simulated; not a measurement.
{"formula": "EuLu2Te4", "space_group": "P2/m", "property": "orbital make-up of the electronic states", "method": {"name": "r²SCAN+rVV10, with Löwdin's projections of the states", "program": "our DFT code", "known_error": "In our tests on 61 crystals, our DFT code and VASP agreed within 0.05 eV on a centre and 1 point on a share nine times in ten, but another choice of orbitals often changes a share by 10 to 60% of itself, and typically moves a centre by 0.1 eV, or by 0.3 for an early metal's d and 0.7 for a metal's p."}, "notes": ["Our DFT code projects the states on free atoms' orbitals, made orthogonal by Löwdin's method, and our own script averages over energy, so counts and shares are approximate.", "A shell's centre is the mean energy of the middle 80% of its filled states, over all its element's atoms, and its marks are the means around their 10% and 90% points. Its count includes its share of the bonds, so a formally empty shell has one too.", "Energies are from the Fermi level, and states are counted down to −12 eV, or −17 for Eu 5d, Lu 5d, Te 5s and Te 5p. A shell may have gaps between its marks, so its centre is a mean and needn't be a level. Weight in a distant band can pull a mark far out, and the centre too.", "Densities of states are of both spins, and are converged to about 5%, except beside narrow peaks and in dips. Those at the Fermi level are averaged over about 0.1 eV, so beside a steep edge they take in its tail.", "Most metals' empty p shells aren't projected on, so their neighbours' counts and shares take in part of that weight.", "The d shells of Eu and Lu are wide enough to take in part of the neighbours' states, so their weight in the filled states and at the Fermi level can be too high.", "r²SCAN puts Lu's filled 4f levels too high, so their centre is too shallow.", "The remaining notes are on the crystal's structure and ground state.", "r²SCAN can make the volume of a compound of divalent Eu 5% too small."], "caution": "Some of these results are doubtful; see the notes after them.", "values": {"filled_shells": {"Eu 5d": {"electrons_per_atom": 1.5, "centre_eV": null, "lower_mark_eV": null, "upper_mark_eV": -2.0}, "Eu 4f": {"electrons_per_atom": 6.9, "centre_eV": -0.18, "lower_mark_eV": -0.2, "upper_mark_eV": -0.1}, "Lu 5d": {"electrons_per_atom": 1.9, "centre_eV": null, "lower_mark_eV": null, "upper_mark_eV": -2.0}, "Lu 4f": {"electrons_per_atom": 14.0, "centre_eV": -5.9, "lower_mark_eV": -6.1, "upper_mark_eV": -5.7}, "Te 5s": {"electrons_per_atom": 1.7, "centre_eV": -11.43, "lower_mark_eV": -12.0, "upper_mark_eV": -10.3}, "Te 5p": {"electrons_per_atom": 4.5, "centre_eV": -3.0, "lower_mark_eV": -4.5, "upper_mark_eV": -1.7}}, "states_at_the_fermi_level_per_eV_per_atom": 0.12, "mean_states_per_eV_per_atom_in_ranges_from_the_fermi_level": {"−1.5 to 0 eV": 0.78, "−0.3 to 0 eV": 3.33, "0 to 0.3 eV": null, "0 to 1.5 eV": 0.25}, "shares_at_the_fermi_level_percent": {"Eu 4f": 94, "Te 5p": 3, "Lu 5d": 2, "Eu 5d": 1}, "states_at_the_fermi_level_per_eV_per_atom_of_its_element": {"Eu 5d": 0.007, "Eu 4f": 0.81, "Lu 5d": 0.007, "Lu 4f": 0.0, "Te 5s": 0.0, "Te 5p": 0.006}}, "structure": {"cell": {"a": 7.397, "b": 4.335, "c": 7.8, "beta": 107.88}, "sites": [["Eu", "1a", 0, 0, 0], ["Lu", "1f", 0, 0.5, 0.5], ["Lu", "1g", 0.5, 0, 0.5], ["Te", "2m", 0.2462, 0, 0.7296], ["Te", "2n", 0.2645, 0.5, 0.2654]], "relaxed_in": "r²SCAN+rVV10", "starting_structure": "a guess, made by putting other elements into another crystal's structure, and relaxing or resizing it with learned potentials"}, "ground_state": {"method": "r²SCAN+rVV10", "program": "our DFT code", "energy_above_hull_meV_per_atom": 18, "magnetic_order": "ferromagnetic", "kind_of_order_is_decided_in_this_method": false}, "notes_on_the_results": {"notes": ["Part of Eu 5d lies far down, among the s bands, which pull its lower mark down to −11.5 eV, and can pull its centre too, which comes out at −4.39 eV, so neither is given as a value.", "Part of Lu 5d lies far down, among the s bands, which pull its lower mark down to −10.9 eV, and can pull its centre too, which comes out at −3.86 eV, so neither is given as a value.", "No value is given for the mean density of states from 0 to 0.3 eV, since the k-mesh may be too coarse for it.", "Averaged over about 0.1 eV, the curve that gives the ranges' means has 0.587 at its own Fermi level, so the figures at the Fermi level depend much on how the states are smeared and sampled.", "Within 1.5 eV of the Fermi level the density of states, per eV and atom and averaged over about 0.1 eV, is highest (4.63) at −0.20 eV. It stays above half of that from −0.28 to −0.08 eV. Unaveraged, it is under 0.002, as in a gap or a very light band, from about −0.86 to −0.31 eV.", "These states are calculated without spin–orbit coupling, which would split Eu 4f, Lu 4f and Te 5p.", "The remaining notes are on the crystal's structure and ground state.", "The crystal lies 18 meV per atom above another structure of this formula, one built by analogy with a form of BaLu₂Te₄, in space group Pnma.", "The magnetic order is undecided, since the lowest states are too close to rank with confidence.", "r²SCAN puts europium's filled 4f states too high, which often closes a gap, and then makes its magnetic order unreliable. In that functional the crystal's electrons nearly fill whole bands, so the real one may well be a semiconductor.", "r²SCAN+rVV10 can choose the wrong magnetic order in a metal."]}, "run_times": {"this_property": ["Our DFT code, r²SCAN+rVV10 single point with density of states (7 atoms, 200 k-points, 1,350-point k-mesh for the density of states, spin-polarised): 2.4 min on 16 vCPUs (Intel Xeon)."]}}